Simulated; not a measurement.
{"series": "Pairs of an interstitial Li with a defect on a site of Zn in wurtzite ZnO, at the charge 0", "what_changes": "the partner", "about": "These values are gathered from the members' own records, and the series may have further members that aren't given here. A pair of members is compared in the methods that have both. The methods disagree on it if two put it in opposite orders, each by more than any stated margin, and it's otherwise too close to tell if one is within that margin. Signs are counted likewise. A percentage is null where the mean size is within the margin. Agreement between methods doesn't show that they're right.", "quantities": [{"quantity": "the relaxation volume, in Å³", "methods_and_checks": ["Plane-wave PAW DFT, from supercells' stresses, with each method on its own lattice. Against measurements, and as a share of their mean size, HSE06 missed the volumes of 12 dopants in Si, Ge, GaAs and diamond by 20% on average, the pressure shifts of 16 levels in Si, Ge, GaAs and InP by 19%, and the traceless dipoles of 6 defects in Si and diamond by 26%, with every clear sign right. Most of those levels' shifts are largely the band's own. No other host was checked, and so no oxide or nitride."], "members": [{"member": "Ag on a site of Zn", "HSE06": 12.0, "DD-r²SCAN": 11.5, "r²SCAN": 11.7}, {"member": "Cu on a site of Zn", "HSE06": 8.5, "DD-r²SCAN": 7.8, "r²SCAN": 8.1}, {"member": "Li on a site of Zn", "HSE06": 2.2, "DD-r²SCAN": 2.1, "r²SCAN": 2.2}, {"member": "Na on a site of Zn", "HSE06": 9.1, "DD-r²SCAN": 8.7, "r²SCAN": 8.9}], "agreement": {"margin": 0.7, "all methods": {"on_each_member's_sign": {"agree": 4, "disagree": 0}, "on_each_pair's_order": {"agree": 5, "disagree": 0, "too_close_to_tell": 1}}, "DD-r²SCAN against HSE06": {"on_each_member's_sign": {"agree": 4, "disagree": 0}, "on_each_pair's_order": {"agree": 5, "disagree": 0, "too_close_to_tell": 1}, "mean_difference": -0.425, "mean_absolute_difference_as_percent_of_the_mean_size": 5.3, "mean_absolute_difference_in_changes_between_members_as_percent_of_their_mean_size": 6.3}, "r²SCAN against HSE06": {"on_each_member's_sign": {"agree": 4, "disagree": 0}, "on_each_pair's_order": {"agree": 5, "disagree": 0, "too_close_to_tell": 1}, "mean_difference": -0.225, "mean_absolute_difference_as_percent_of_the_mean_size": 2.8, "mean_absolute_difference_in_changes_between_members_as_percent_of_their_mean_size": 4.3}}}]}